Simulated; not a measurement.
{"series": "Adsorption of HBr on monoclinic HfO₂(-111), beyond DFT", "what_changes": "how the surface is ended", "about": "These values are gathered from the members' own records, and the series may have further members that aren't given here. A pair of members is compared in the methods that have both. The methods disagree on it if two put it in opposite orders, each by more than any stated margin, and it's otherwise too close to tell if one is within that margin. Signs are counted likewise. A percentage is null where the mean size is within the margin. Agreement between methods doesn't show that they're right.", "quantities": [{"quantity": "adsorption energy, in eV", "methods_and_checks": ["Plane-wave PAW DFT, with one adsorbate in a periodic slab's cell. A learned potential proposed the poses, r²SCAN+rVV10 relaxed the best, and the other functionals took its lowest structure, which they relaxed again on metals and left as it was elsewhere, so another form may be lower in them. Each value is for the lowest structure found in which the adsorbate stays whole, counted from the clean slab and the free adsorbate, and is negative for binding. A member that reacted in every start, or in effect in its lowest structure, is missing. Reactions weren't searched for and no barrier was calculated, so a member with no remark on a lower product may be only metastable too. Members can also differ in their cell, as each one's coverage shows, and unlike surfaces in their slab's thickness and in how fully they're ended. The methods beyond DFT are single points on r²SCAN+rVV10's structures. The RPA takes the whole slab and PBEsol's orbitals, and rSE adds renormalised single excitations. A CCSD(T)-corrected value is RPA+rSE's on the slab, or failing that r²SCAN+rVV10's, plus CCSD(T)'s difference from it on a capped cluster."], "members": [{"member": "bare monoclinic HfO₂(-111)", "note": "0.8 per nm²; Br bonded to the surface's Hf at 3.05 Å; the search also met a lower product of a reaction, at -2.30 eV in r²SCAN+rVV10; in r²SCAN+rVV10 its class is unchecked against measurements; in RPA+rSE its class is unchecked against measurements", "RPA+rSE": -0.51, "RPA": -0.4, "r²SCAN+rVV10": -0.5, "rev-vdW-DF2": -0.41, "RPBE-D3": -0.36, "HSE06-D3": -0.53, "ωB97M-V": -0.51}, {"member": "fluorinated monoclinic HfO₂(-111), with 18.3 F per nm²", "note": "0.8 per nm²; Br partly bonded to the surface's Hf at 3.38 Å; counted from a metastable form of the clean slab; in r²SCAN+rVV10 its class is unchecked against measurements; in RPA+rSE its class is unchecked against measurements", "RPA+rSE": -0.36, "RPA": -0.27, "r²SCAN+rVV10": -0.37, "rev-vdW-DF2": -0.25, "RPBE-D3": -0.14, "HSE06-D3": -0.39, "ωB97M-V": -0.38}, {"member": "hydroxylated monoclinic HfO₂(-111), with 2.3 terminal OH and 2.3 bridging OH per nm²", "note": "0.8 per nm²; Br bonded to the surface's Hf at 3.20 Å, hydrogen-bonded; the search also met a lower product of a reaction, at -1.86 eV in r²SCAN+rVV10; in r²SCAN+rVV10 its class is unchecked against measurements; in RPA+rSE its class is unchecked against measurements", "RPA+rSE": -0.57, "RPA": -0.42, "r²SCAN+rVV10": -0.62, "rev-vdW-DF2": -0.52, "RPBE-D3": -0.5, "HSE06-D3": -0.64, "ωB97M-V": -0.55}], "agreement": {"margin": 0.05, "all methods": {"on_each_member's_sign": {"agree": 3, "disagree": 0}, "on_each_pair's_order": {"agree": 2, "disagree": 0, "too_close_to_tell": 1}}, "RPA against RPA+rSE": {"on_each_member's_sign": {"agree": 3, "disagree": 0}, "on_each_pair's_order": {"agree": 2, "disagree": 0, "too_close_to_tell": 1}, "mean_difference": 0.117, "mean_absolute_difference_as_percent_of_the_mean_size": 24.3, "mean_absolute_difference_in_changes_between_members_as_percent_of_their_mean_size": 28.6}, "r²SCAN+rVV10 against RPA+rSE": {"on_each_member's_sign": {"agree": 3, "disagree": 0}, "on_each_pair's_order": {"agree": 3, "disagree": 0}, "mean_difference": -0.0167, "mean_absolute_difference_as_percent_of_the_mean_size": 4.9, "mean_absolute_difference_in_changes_between_members_as_percent_of_their_mean_size": 28.6}, "rev-vdW-DF2 against RPA+rSE": {"on_each_member's_sign": {"agree": 3, "disagree": 0}, "on_each_pair's_order": {"agree": 3, "disagree": 0}, "mean_difference": 0.0867, "mean_absolute_difference_as_percent_of_the_mean_size": 18.1, "mean_absolute_difference_in_changes_between_members_as_percent_of_their_mean_size": 28.6}, "RPBE-D3 against RPA+rSE": {"on_each_member's_sign": {"agree": 3, "disagree": 0}, "on_each_pair's_order": {"agree": 3, "disagree": 0}, "mean_difference": 0.147, "mean_absolute_difference_as_percent_of_the_mean_size": 30.6, "mean_absolute_difference_in_changes_between_members_as_percent_of_their_mean_size": 71.4}, "HSE06-D3 against RPA+rSE": {"on_each_member's_sign": {"agree": 3, "disagree": 0}, "on_each_pair's_order": {"agree": 3, "disagree": 0}, "mean_difference": -0.04, "mean_absolute_difference_as_percent_of_the_mean_size": 8.3, "mean_absolute_difference_in_changes_between_members_as_percent_of_their_mean_size": 23.8}, "ωB97M-V against RPA+rSE": {"on_each_member's_sign": {"agree": 3, "disagree": 0}, "on_each_pair's_order": {"agree": 2, "disagree": 0, "too_close_to_tell": 1}, "mean_difference": 0.0, "mean_absolute_difference_as_percent_of_the_mean_size": 2.8, "mean_absolute_difference_in_changes_between_members_as_percent_of_their_mean_size": 19.0}}}]}